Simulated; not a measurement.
{"material": "Fm-3m Au(100) on I4/mmm Ba₃In₂O₆(001)", "family": "metals on semiconductors and insulators", "design": {"substrate": "Ba3In2O6", "film": "Au", "fit": 1}, "method": "One abrupt interface between two stoichiometric slabs in vacuum, at 0 K, with the film strained to the substrate. Indices are on the axes of each space group's standard setting. Each crystal was relaxed beforehand in r²SCAN+rVV10 in VASP. The learned potential PET-MAD ranked its faces and endings, and with D3 chose the arrangement, and but for magnetic metals and some other magnets set the film's thinning and inner displacements and each slab's far face, which DFT holds as they are. r²SCAN+rVV10 in our DFT code (PAW, 480 eV, dipole correction) relaxed up to 6 Å on each side of the interface, and the same atoms of each slab alone, for up to three pairs of endings. The values are those of the pair with the highest work of separation less the cost of its two cuts, which is the potential's less what the bare slabs gain in DFT. Band edges are those of the unstrained bulk crystals in HSE06, plus any spin–orbit shift from r²SCAN in VASP, lined up by the atoms' potentials in each slab's middle, and followed to the interface along any field there.", "check_against_measurements": {"summary": "The barriers were compared with published measurements on 249 pairs, whatever face was measured and with a pair's two barriers related by its measured gap, and were 0.45 eV off for electrons and 0.53 for holes (root mean square), with the largest misses on wide gaps. Their differences between two substrates under one metal beat predicting none, though for electrons only narrowly without the gaps of over 5 eV, but those between two metals on one substrate didn't: they were 0.44 eV off against 0.38, though 70% of those measured at 0.2 eV or more had the right sign. The works were compared with those of 62 pairs, mostly from liquid drops on ceramics or glass and then raised by 28% (the median by which the solid metals' calculated surface energies exceed their liquids' measured surface tensions), and were 0.76 J/m² too high on average, most of all on nitrides, SiC and diamond, and their differences were worse than predicting none (1.04 against 0.54 J/m²). The dipole is unchecked. Where two metals' barriers were calculated to differ by 0.65 eV or more, the measured difference was typically a third of that, so a ranking of metals is the calculation's, and may not hold in real contacts. The 25 electron barriers that were calculated at 0.6 eV or less, with 1.5 eV or more for holes, were 0.5 eV too low on average. About a fifth of the library was added after this comparison: most of its magnets, ordered alloys and semimetals, every crystal of over 24 atoms, and those with Pr, Nd or a noble gas. Eleven electron barriers with those metals, seven of them Cr's, were then 0.77 eV off, or 0.43 without Cr on BN, which was 2.2 eV too low. Three more were stopped unfinished.", "properties": {"electron barrier": {"bar": "missed, with an error in a change of substrate of 0.63 eV, against a bar of 0.40 and 1.31 for predicting no change", "least_change_taken_as_resolved": "0.65 eV"}, "hole barrier": {"bar": "missed, with an error in a change of substrate of 0.80 eV, against a bar of 0.40 and 1.71 for predicting no change", "least_change_taken_as_resolved": "0.8 eV"}}, "failed": {"a barrier's change between two metals on one substrate": "an error of 0.44 eV, against a bar of 0.40 and 0.38 for predicting no change", "work of separation": "an error in a change of 1.04 J/m², against a bar of 0.45 and 0.54 for predicting no change"}}, "warnings": ["Nothing tests how far the two crystals would react in time, or whether this interface could be grown. Other faces, endings or oxygen contents can give very different values."], "caution": "Some of these results are doubtful; see the notes after them.", "substrate": {"formula": "Ba3In2O6", "space_group": "I4/mmm", "lattice_lengths_A": [4.193, 4.193, 21.545], "face": "(001)", "cells_in_the_ending": 1, "outer_planes_before_relaxing": "O, Ba at 0.3 Å, In at 2.1 Å, O₂ at 2.5 Å", "on_the_relaxed_bare_face": "each element's outermost atom lies at a depth of 0.0 Å for O, 0.3 Å for Ba and 2.1 Å for In", "hse06_gap_eV": 2.12, "r2scan_rvv10_gap_without_spin_orbit_coupling_eV": 1.33, "spin_orbit_coupling_included": true, "bare_ionisation_energy_eV": 5.05, "bare_electron_affinity_eV": 2.93}, "film": {"formula": "Au", "space_group": "Fm-3m", "lattice_lengths_A": [4.112, 4.112, 4.112], "face": "(100)", "cells_in_the_ending": 1, "outer_planes_before_relaxing": "Au, Au at 2.1 Å", "note": "The lattice lengths are the unstrained crystal's, and the bare levels the strained film's.", "bare_work_function_eV": 5.25}, "fit": "2 cells of Au(100) on 1 of Ba₃In₂O₆(001), with [010] along [010], in 17.6 Å² and 45 atoms; the film is strained by +2.0% and +2.0% in the plane and −3.7% along its normal", "values": {"electron_barrier_eV": 0.1, "hole_barrier_eV": 2.01, "work_of_separation_J_per_m2": 0.86, "shortest_distance_across_A": 2.47, "interface_dipole_eV": 2.22}, "standard_errors": {"electron_barrier_eV": 0.2, "hole_barrier_eV": 0.2, "interface_dipole_eV": 0.2}, "definitions": {"electron_barrier_eV": "The substrate's conduction edge less the Fermi level.", "hole_barrier_eV": "The Fermi level less the substrate's valence edge.", "work_of_separation_J_per_m2": "The energy to part the interface into two relaxed slabs, with the film still strained.", "shortest_distance_across_A": "The shortest distance between an atom of the substrate and one of the film.", "interface_dipole_eV": "How far joining raises the film's levels against the substrate's, from where a common vacuum level puts them.", "standard_errors": "Rough allowances for tied endings, a field in a slab, charge in r²SCAN's bands or a semimetal's gap on the k-mesh. They aren't statistical, and leave out the method's own error."}, "search": ["the learned potential PET-MAD, with D3's dispersion, relaxed 32 placings, and has a work of separation of 0.86 J/m² for this one", "Ba₃In₂O₆ ends, before relaxing and in one cell of its face, in O, Ba at 0.3 Å, In at 2.1 Å, O₂ at 2.5 Å"], "other_endings": [], "bonding": "shortest distance across 2.47 Å (Au–O, the film's atom first); contacts within 1.17 times their covalent radii and 0.7 Å of both atoms' shortest: Au–Ba 5.7 per nm² at 3.11 Å", "structure": {"cell_A": [[4.193, 0.0, 0.0], [0.0, 4.193, 0.0], [0.0, 0.0, 56.0]], "symbols": "O Ba In O O Ba O O In Ba O O Ba In O O Ba O O In Ba O O Ba In O O Ba O O In Ba O Au Au Au Au Au Au Au Au Au Au Au Au", "substrate_atoms": 33, "positions_from_the_learned_potential_A": [[2.09, 2.1, 6.72], [0.0, 4.19, 7.04], [2.1, 2.1, 8.78], [2.1, 0.0, 9.18], [4.19, 2.1, 9.18], [4.19, 4.19, 10.99], [2.1, 0.0, 12.8], [0.0, 2.1, 12.8], [2.1, 2.1, 13.2], [0.0, 0.0, 14.94], [2.1, 2.1, 15.28], [0.0, 0.0, 17.49], [2.1, 2.1, 17.83], [4.19, 4.19, 19.57], [0.0, 2.1, 19.96], [2.1, 0.0, 19.96], [2.1, 2.1, 21.77], [0.0, 2.1, 23.58], [2.1, 0.0, 23.58], [0.0, 0.0, 23.97], [2.1, 2.1, 25.72], [4.19, 4.19, 26.05], [2.1, 2.1, 28.26], [0.0, 0.0, 28.6], [2.1, 2.1, 30.34], [2.1, 0.0, 30.74], [0.0, 2.1, 30.74], [4.19, 4.19, 32.51], [2.09, 4.19, 34.37], [4.19, 2.09, 34.37], [2.09, 2.1, 34.73], [4.17, 4.19, 36.44], [2.12, 2.1, 36.81], [0.0, 2.1, 49.28], [0.0, 0.0, 47.32], [0.0, 2.1, 45.32], [0.0, 0.01, 43.33], [0.0, 2.1, 41.33], [0.01, 0.0, 39.52], [2.1, 0.0, 49.28], [2.1, 2.1, 47.32], [2.1, 0.01, 45.32], [2.1, 2.1, 43.33], [2.1, 0.01, 41.33], [2.11, 2.09, 39.12]], "relaxed_positions_A": [[2.09, 2.1, 6.72], [0.0, 4.19, 7.04], [2.1, 2.1, 8.78], [2.1, 0.0, 9.18], [4.19, 2.1, 9.18], [4.19, 4.19, 10.99], [2.1, 0.0, 12.8], [0.0, 2.1, 12.8], [2.1, 2.1, 13.2], [0.0, 0.0, 14.94], [2.1, 2.1, 15.28], [0.0, 0.0, 17.49], [2.1, 2.1, 17.83], [4.19, 4.19, 19.57], [0.0, 2.1, 19.96], [2.1, 0.0, 19.96], [2.1, 2.1, 21.77], [0.0, 2.1, 23.58], [2.1, 0.0, 23.58], [0.0, 0.0, 23.97], [2.1, 2.1, 25.72], [4.19, 4.19, 26.05], [2.1, 2.1, 28.26], [0.0, 0.0, 28.6], [2.1, 2.1, 30.34], [2.1, 0.0, 30.74], [0.0, 2.1, 30.74], [4.19, 4.19, 32.53], [2.09, 4.19, 34.34], [4.19, 2.1, 34.34], [2.09, 2.1, 34.73], [4.18, 4.19, 36.46], [2.11, 2.1, 36.8], [0.01, 2.1, 49.31], [0.01, -0.0, 47.35], [0.01, 2.1, 45.35], [0.01, 0.0, 43.38], [0.01, 2.1, 41.41], [0.01, 0.0, 39.57], [2.1, 0.0, 49.31], [2.1, 2.1, 47.35], [2.11, 0.0, 45.35], [2.11, 2.1, 43.36], [2.11, 0.0, 41.41], [2.11, 2.1, 39.27]], "largest_force_eV_per_A": 0.016}, "notes_on_the_results": {"known_limit": "Against measurements of liquid metals on crystals with a gap, this method's works of separation did worse than predicting no change. They are those of ideal, clean faces, and can be many times the measured ones, above all on diamond, SiC and nitrides. Our DFT code often warns that a k-mesh, which is shifted off Γ, lacks the crystal's symmetry. For 107 bulk crystals with that warning, the HSE06 gaps were within 0.1 eV of VASP's. Its effect on the slabs is untested. ", "warnings": ["The Fermi level has reached r²SCAN's own conduction band, whose carriers hold it back, so the barriers are less sure. The edges are read just behind the relaxed atoms."]}, "run_times": ["structure search with the learned potential PET-MAD and D3 (45 atoms): 73 s on 16 vCPUs (Intel Xeon).", "r²SCAN+rVV10 potentials and edges of a bulk crystal in our DFT code (11 atoms): 12 s on 16 vCPUs (AMD EPYC).", "HSE06 band edges of a bulk crystal in our DFT code (11 atoms): 8 s on 16 vCPUs (AMD EPYC).", "r²SCAN+rVV10 relaxation of a slab in our DFT code, 3 runs (12 to 45 atoms): 15 to 364 s each on 16 vCPUs (AMD EPYC, Intel Xeon).", "r²SCAN+rVV10 single point of a slab in our DFT code, 3 runs (12 to 45 atoms): 10 to 149 s each on 16 vCPUs (AMD EPYC, Intel Xeon)."]}